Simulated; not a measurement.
{"material": "Pmmn CuTe(001) on Pm-3m RbHgF₃(100)", "family": "metals on semiconductors and insulators", "design": {"substrate": "RbHgF3", "film": "CuTe", "fit": 1}, "method": "One abrupt interface between two stoichiometric slabs in vacuum, at 0 K, with the film strained to the substrate. Indices are on the axes of each space group's standard setting. Each crystal was relaxed beforehand in r²SCAN+rVV10 in VASP. The learned potential PET-MAD ranked its faces and endings, and with D3 chose the arrangement, and but for magnetic metals and some other magnets set the film's thinning and inner displacements and each slab's far face, which DFT holds as they are. r²SCAN+rVV10 in our DFT code (PAW, 480 eV, dipole correction) relaxed up to 6 Å on each side of the interface, and the same atoms of each slab alone, for up to three pairs of endings. The values are those of the pair with the highest work of separation less the cost of its two cuts, which is the potential's less what the bare slabs gain in DFT. Band edges are those of the unstrained bulk crystals in HSE06, plus any spin–orbit shift from r²SCAN in VASP, lined up by the atoms' potentials in each slab's middle, and followed to the interface along any field there.", "check_against_measurements": {"summary": "The barriers were compared with published measurements on 249 pairs, whatever face was measured and with a pair's two barriers related by its measured gap, and were 0.45 eV off for electrons and 0.53 for holes (root mean square), with the largest misses on wide gaps. Their differences between two substrates under one metal beat predicting none, though for electrons only narrowly without the gaps of over 5 eV, but those between two metals on one substrate didn't: they were 0.44 eV off against 0.38, though 70% of those measured at 0.2 eV or more had the right sign. The works were compared with those of 62 pairs, mostly from liquid drops on ceramics or glass and then raised by 28% (the median by which the solid metals' calculated surface energies exceed their liquids' measured surface tensions), and were 0.76 J/m² too high on average, most of all on nitrides, SiC and diamond, and their differences were worse than predicting none (1.04 against 0.54 J/m²). The dipole is unchecked. Where two metals' barriers were calculated to differ by 0.65 eV or more, the measured difference was typically a third of that, so a ranking of metals is the calculation's, and may not hold in real contacts. The 25 electron barriers that were calculated at 0.6 eV or less, with 1.5 eV or more for holes, were 0.5 eV too low on average. About a fifth of the library was added after this comparison: most of its magnets, ordered alloys and semimetals, every crystal of over 24 atoms, and those with Pr, Nd or a noble gas. Eleven electron barriers with those metals, seven of them Cr's, were then 0.77 eV off, or 0.43 without Cr on BN, which was 2.2 eV too low. Three more were stopped unfinished.", "properties": {"electron barrier": {"bar": "missed, with an error in a change of substrate of 0.63 eV, against a bar of 0.40 and 1.31 for predicting no change", "least_change_taken_as_resolved": "0.65 eV"}, "hole barrier": {"bar": "missed, with an error in a change of substrate of 0.80 eV, against a bar of 0.40 and 1.71 for predicting no change", "least_change_taken_as_resolved": "0.8 eV"}}, "failed": {"a barrier's change between two metals on one substrate": "an error of 0.44 eV, against a bar of 0.40 and 0.38 for predicting no change", "work of separation": "an error in a change of 1.04 J/m², against a bar of 0.45 and 0.54 for predicting no change"}}, "warnings": ["Nothing tests how far the two crystals would react in time, or whether this interface could be grown. Other faces, endings or oxygen contents can give very different values."], "caution": "Some of these results are doubtful; see the notes after them.", "substrate": {"formula": "RbHgF3", "space_group": "Pm-3m", "lattice_lengths_A": [4.53, 4.53, 4.53], "face": "(100)", "cells_in_the_ending": 1, "outer_planes_before_relaxing": "HgF₂, RbF at 2.3 Å", "on_the_relaxed_bare_face": "each element's outermost atom lies at a depth of 0.0 Å for F, 0.3 Å for Hg and 2.6 Å for Rb", "hse06_gap_eV": 2.22, "r2scan_rvv10_gap_without_spin_orbit_coupling_eV": 1.08, "spin_orbit_coupling_included": true, "bare_ionisation_energy_eV": 6.64, "bare_electron_affinity_eV": 4.42}, "film": {"formula": "CuTe", "space_group": "Pmmn", "lattice_lengths_A": [3.195, 3.984, 7.101], "face": "(001)", "cells_in_the_ending": 1, "outer_planes_before_relaxing": "Te, Cu at 1.7 Å, Cu at 2.2 Å", "on_the_relaxed_bare_face": "each element's outermost atom lies at a depth of 0.0 Å for Te and 1.6 Å for Cu", "note": "The lattice lengths are the unstrained crystal's, and the bare levels the strained film's.", "bare_work_function_eV": 4.71}, "fit": "8 cells of CuTe(001) on 5 of RbHgF₃(100), with [100] along [011], in 102.6 Å² and 189 atoms; the film is strained by +0.5% and +0.2% in the plane and −0.7% along its normal", "values": {"electron_barrier_eV": 1.34, "hole_barrier_eV": 0.88, "work_of_separation_J_per_m2": 0.47, "shortest_distance_across_A": 2.88, "interface_dipole_eV": -1.05}, "standard_errors": {}, "definitions": {"electron_barrier_eV": "The substrate's conduction edge less the Fermi level.", "hole_barrier_eV": "The Fermi level less the substrate's valence edge.", "work_of_separation_J_per_m2": "The energy to part the interface into two relaxed slabs, with the film still strained.", "shortest_distance_across_A": "The shortest distance between an atom of the substrate and one of the film.", "interface_dipole_eV": "How far joining raises the film's levels against the substrate's, from where a common vacuum level puts them."}, "search": ["the learned potential PET-MAD, with D3's dispersion, relaxed 32 placings of 2 pairs of endings, and has a work of separation of 0.42 J/m² for this one", "RbHgF₃ ends, before relaxing and in one cell of its face, in HgF₂, RbF at 2.3 Å", "CuTe ends, before relaxing and in one cell of its face, in Te, Cu at 1.7 Å, Cu at 2.2 Å"], "other_endings": ["in the same DFT with RbHgF₃ ending in RbF, HgF₂ at 2.3 Å, which ranks 0.24 J/m² behind: electron barrier 0.44 eV, hole barrier 1.79 eV, dipole +0.32 eV and work of separation 0.24 J/m², with a bare ionisation energy of 6.18 eV for RbHgF₃ and Te–F nearest across (its joined cell's furthest atom, of Rb, moved 0.69 Å; less sure, for a field in a slab)"], "bonding": "shortest distance across 2.88 Å (Te–Hg, the film's atom first); contacts within 1.17 times their covalent radii and 0.7 Å of both atoms' shortest: Te–Hg 3.9 per nm² at 2.88–3.09 Å", "structure": {"cell_A": [[4.53, 4.53, 0.0], [-13.589, 9.059, 0.0], [0.0, 0.0, 48.0]], "symbols": "Rb F Hg F F Rb F Hg F F Rb F Hg F F Rb F Hg F F Rb F Hg F F Rb F Hg F F Rb F Hg F F Rb F Hg F F Rb F Hg F F Rb F Hg F F Rb F Hg F F Rb F Hg F F Rb F Hg F F Rb F Hg F F Rb F Hg F F Rb F Hg F F Rb F Hg F F Rb F Hg F F Rb F Hg F F Rb F Hg F F Rb F Hg F F Rb F Hg F F Rb F Hg F F Rb F Hg F F Rb F Hg F F Te Cu Cu Te Te Cu Cu Te Te Cu Cu Te Te Cu Cu Te Te Cu Cu Te Te Cu Cu Te Te Cu Cu Te Te Cu Cu Te Te Cu Cu Te Te Cu Cu Te Te Cu Cu Te Te Cu Cu Te Te Cu Cu Te Te Cu Cu Te Te Cu Cu Te Te Cu Cu Te", "substrate_atoms": 125, "positions_from_the_learned_potential_A": [[-9.07, 9.05, 7.55], [-6.81, 11.33, 7.13], [-6.8, 11.32, 9.34], [-9.07, 11.31, 9.46], [-6.82, 9.06, 9.46], [-9.07, 9.05, 11.71], [-6.79, 11.33, 11.62], [-6.79, 11.32, 13.88], [-9.06, 11.32, 13.88], [-6.79, 9.06, 13.88], [-9.06, 9.06, 16.14], [-6.79, 11.32, 16.14], [-6.79, 11.32, 18.41], [-9.06, 11.32, 18.41], [-6.79, 9.06, 18.41], [-9.06, 9.06, 20.67], [-6.79, 11.32, 20.67], [-6.79, 11.32, 22.94], [-9.06, 11.32, 22.94], [-6.79, 9.06, 22.94], [-9.07, 9.0, 25.26], [-6.64, 11.39, 25.2], [-6.79, 11.33, 27.44], [-9.05, 11.31, 27.11], [-6.78, 9.06, 27.19], [-4.54, 4.52, 7.55], [-2.28, 6.8, 7.13], [-2.27, 6.79, 9.34], [-4.54, 6.78, 9.46], [-2.29, 4.53, 9.46], [-4.54, 4.52, 11.71], [-2.26, 6.8, 11.62], [-2.26, 6.79, 13.88], [-4.53, 6.79, 13.88], [-2.26, 4.53, 13.88], [-4.53, 4.53, 16.14], [-2.26, 6.79, 16.14], [-2.26, 6.79, 18.41], [-4.53, 6.79, 18.41], [-2.26, 4.53, 18.41], [-4.53, 4.53, 20.67], [-2.26, 6.79, 20.67], [-2.26, 6.79, 22.94], [-4.53, 6.79, 22.94], [-2.26, 4.53, 22.94], [-4.56, 4.51, 25.22], [-2.24, 6.88, 25.16], [-2.25, 6.78, 27.46], [-4.55, 6.79, 27.17], [-2.29, 4.61, 27.17], [-4.54, 9.05, 7.55], [-6.81, 6.8, 7.13], [-6.8, 6.79, 9.34], [-9.07, 6.78, 9.46], [-2.29, 9.06, 9.46], [-4.54, 9.05, 11.71], [-6.79, 6.8, 11.62], [-6.79, 6.79, 13.88], [-9.06, 6.79, 13.88], [-2.26, 9.06, 13.88], [-4.53, 9.06, 16.14], [-6.79, 6.79, 16.14], [-6.79, 6.79, 18.41], [-9.06, 6.79, 18.41], [-2.26, 9.06, 18.41], [-4.53, 9.06, 20.67], [-6.79, 6.79, 20.67], [-6.79, 6.79, 22.94], [-9.06, 6.79, 22.94], [-2.26, 9.06, 22.94], [-4.48, 9.07, 25.25], [-6.88, 6.69, 25.19], [-6.77, 6.8, 27.46], [-8.99, 6.79, 27.36], [-2.22, 8.95, 27.32], [4.52, 4.52, 7.55], [2.25, 2.27, 7.13], [2.26, 2.26, 9.34], [-0.01, 2.25, 9.46], [-11.34, 9.06, 9.46], [-9.07, 13.58, 11.71], [2.26, 2.27, 11.62], [2.26, 2.26, 13.88], [0.0, 2.26, 13.88], [-11.32, 9.06, 13.88], [0.0, 0.0, 16.14], [2.26, 2.26, 16.14], [2.26, 2.26, 18.41], [0.0, 2.26, 18.41], [-11.32, 9.06, 18.41], [0.0, 0.0, 20.67], [2.26, 2.26, 20.67], [2.26, 2.26, 22.94], [0.0, 2.26, 22.94], [-11.32, 9.06, 22.94], [-0.01, 0.07, 25.25], [2.12, 2.22, 25.19], [-11.31, 11.33, 27.45], [-0.08, 2.29, 27.37], [-11.32, 9.08, 27.31], [-0.01, 4.52, 7.55], [-2.28, 2.27, 7.13], [-2.27, 2.26, 9.34], [-0.01, 6.78, 9.46], [2.24, 4.53, 9.46], [-0.01, 4.52, 11.71], [-2.26, 2.27, 11.62], [-2.26, 2.26, 13.88], [-0.0, 6.79, 13.88], [2.26, 4.53, 13.88], [0.0, 4.53, 16.14], [-2.26, 2.26, 16.14], [-2.26, 2.26, 18.41], [-0.0, 6.79, 18.41], [2.26, 4.53, 18.41], [0.0, 4.53, 20.67], [-2.26, 2.26, 20.67], [-2.26, 2.26, 22.94], [-0.0, 6.79, 22.94], [2.26, 4.53, 22.94], [-0.01, 4.51, 25.23], [-2.15, 2.28, 25.17], [-2.27, 2.27, 27.46], [0.07, 6.77, 27.14], [2.28, 4.52, 27.22], [-0.72, 3.01, 40.87], [0.7, 1.6, 39.22], [0.42, 4.15, 38.7], [1.83, 2.73, 37.06], [-0.73, 3.03, 33.98], [0.61, 1.51, 32.37], [0.41, 4.14, 31.85], [1.84, 2.73, 30.26], [-11.48, 9.24, 40.87], [-10.06, 7.82, 39.22], [-10.33, 10.38, 38.7], [-8.93, 8.96, 37.06], [-11.48, 9.24, 34.04], [-9.94, 7.92, 32.4], [-10.39, 10.35, 31.85], [-8.94, 8.95, 30.15], [-8.65, 6.41, 40.87], [-7.23, 4.99, 39.22], [-7.5, 7.55, 38.7], [-6.1, 6.12, 37.06], [-8.64, 6.39, 34.01], [-7.31, 4.91, 32.34], [-7.49, 7.51, 31.83], [-6.1, 6.11, 30.22], [-1.29, 8.1, 40.87], [0.13, 6.69, 39.22], [-4.67, 4.72, 38.7], [-3.27, 3.29, 37.06], [-1.28, 8.09, 33.97], [0.11, 6.65, 32.3], [-4.68, 4.69, 31.85], [-3.26, 3.3, 30.15], [1.54, 5.27, 40.87], [2.97, 3.86, 39.22], [-1.84, 1.89, 38.7], [-0.44, 0.46, 37.06], [1.55, 5.28, 33.98], [3.08, 3.96, 32.36], [-1.85, 1.9, 31.79], [-0.41, 0.44, 30.14], [-9.21, 11.5, 40.87], [-7.79, 10.09, 39.22], [-8.07, 12.64, 38.7], [-6.66, 11.22, 37.06], [-9.21, 11.51, 34.01], [-7.92, 9.96, 32.39], [-8.03, 12.66, 31.87], [-6.68, 11.21, 30.29], [-6.38, 8.67, 40.87], [-4.96, 7.26, 39.22], [-5.24, 9.81, 38.7], [-3.83, 8.39, 37.06], [-6.38, 8.66, 34.01], [-4.88, 7.33, 32.34], [-5.25, 9.81, 31.87], [-3.87, 8.41, 30.13], [-3.55, 5.84, 40.87], [-2.13, 4.43, 39.22], [-2.41, 6.98, 38.7], [-1.0, 5.56, 37.06], [-3.55, 5.83, 33.96], [-2.1, 4.47, 32.3], [-2.4, 6.98, 31.75], [-0.99, 5.56, 30.11]], "relaxed_positions_A": [[-9.07, 9.05, 7.55], [-6.81, 11.33, 7.13], [-6.8, 11.32, 9.34], [-9.07, 11.31, 9.46], [-6.82, 9.06, 9.46], [-9.07, 9.05, 11.71], [-6.79, 11.33, 11.62], [-6.79, 11.32, 13.88], [-9.06, 11.32, 13.88], [-6.79, 9.06, 13.88], [-9.06, 9.06, 16.14], [-6.79, 11.32, 16.14], [-6.79, 11.32, 18.41], [-9.06, 11.32, 18.41], [-6.79, 9.06, 18.41], [-9.06, 9.06, 20.67], [-6.79, 11.32, 20.67], [-6.79, 11.32, 22.94], [-9.06, 11.32, 22.94], [-6.79, 9.06, 22.94], [-9.05, 9.01, 25.15], [-6.53, 11.46, 25.2], [-6.79, 11.33, 27.41], [-9.04, 11.32, 27.03], [-6.8, 9.08, 27.13], [-4.54, 4.52, 7.55], [-2.28, 6.8, 7.13], [-2.27, 6.79, 9.34], [-4.54, 6.78, 9.46], [-2.29, 4.53, 9.46], [-4.54, 4.52, 11.71], [-2.26, 6.8, 11.62], [-2.26, 6.79, 13.88], [-4.53, 6.79, 13.88], [-2.26, 4.53, 13.88], [-4.53, 4.53, 16.14], [-2.26, 6.79, 16.14], [-2.26, 6.79, 18.41], [-4.53, 6.79, 18.41], [-2.26, 4.53, 18.41], [-4.53, 4.53, 20.67], [-2.26, 6.79, 20.67], [-2.26, 6.79, 22.94], [-4.53, 6.79, 22.94], [-2.26, 4.53, 22.94], [-4.56, 4.53, 25.14], [-2.25, 6.97, 25.17], [-2.26, 6.78, 27.43], [-4.6, 6.81, 27.14], [-2.32, 4.66, 27.17], [-4.54, 9.05, 7.55], [-6.81, 6.8, 7.13], [-6.8, 6.79, 9.34], [-9.07, 6.78, 9.46], [-2.29, 9.06, 9.46], [-4.54, 9.05, 11.71], [-6.79, 6.8, 11.62], [-6.79, 6.79, 13.88], [-9.06, 6.79, 13.88], [-2.26, 9.06, 13.88], [-4.53, 9.06, 16.14], [-6.79, 6.79, 16.14], [-6.79, 6.79, 18.41], [-9.06, 6.79, 18.41], [-2.26, 9.06, 18.41], [-4.53, 9.06, 20.67], [-6.79, 6.79, 20.67], [-6.79, 6.79, 22.94], [-9.06, 6.79, 22.94], [-2.26, 9.06, 22.94], [-4.49, 9.07, 25.16], [-6.97, 6.64, 25.2], [-6.79, 6.81, 27.43], [-8.98, 6.76, 27.53], [-2.16, 8.92, 27.43], [4.52, 4.52, 7.55], [2.25, 2.27, 7.13], [2.26, 2.26, 9.34], [-0.01, 2.25, 9.46], [-11.34, 9.06, 9.46], [-9.07, 13.58, 11.71], [2.26, 2.27, 11.62], [2.26, 2.26, 13.88], [0.0, 2.26, 13.88], [-11.32, 9.06, 13.88], [0.0, 0.0, 16.14], [2.26, 2.26, 16.14], [2.26, 2.26, 18.41], [0.0, 2.26, 18.41], [-11.32, 9.06, 18.41], [0.0, 0.0, 20.67], [2.26, 2.26, 20.67], [2.26, 2.26, 22.94], [0.0, 2.26, 22.94], [-11.32, 9.06, 22.94], [-0.01, 0.05, 25.15], [2.02, 2.15, 25.2], [-11.3, 11.32, 27.42], [-0.12, 2.36, 27.53], [-11.33, 9.09, 27.44], [-0.01, 4.52, 7.55], [-2.28, 2.27, 7.13], [-2.27, 2.26, 9.34], [-0.01, 6.78, 9.46], [2.24, 4.53, 9.46], [-0.01, 4.52, 11.71], [-2.26, 2.27, 11.62], [-2.26, 2.26, 13.88], [0.0, 6.79, 13.88], [2.26, 4.53, 13.88], [0.0, 4.53, 16.14], [-2.26, 2.26, 16.14], [-2.26, 2.26, 18.41], [0.0, 6.79, 18.41], [2.26, 4.53, 18.41], [0.0, 4.53, 20.67], [-2.26, 2.26, 20.67], [-2.26, 2.26, 22.94], [0.0, 6.79, 22.94], [2.26, 4.53, 22.94], [-0.0, 4.49, 25.15], [-2.03, 2.29, 25.18], [-2.27, 2.26, 27.43], [0.12, 6.75, 27.12], [2.3, 4.48, 27.18], [-0.72, 3.01, 40.99], [0.7, 1.59, 39.34], [0.43, 4.15, 38.82], [1.83, 2.72, 37.17], [-0.73, 3.02, 33.96], [0.61, 1.51, 32.35], [0.41, 4.14, 31.84], [1.84, 2.73, 30.25], [-11.48, 9.23, 40.99], [-10.06, 7.82, 39.34], [-10.33, 10.38, 38.82], [-8.93, 8.95, 37.17], [-11.48, 9.24, 34.0], [-9.96, 7.92, 32.37], [-10.36, 10.36, 31.83], [-8.93, 8.95, 30.13], [-8.65, 6.4, 40.99], [-7.22, 4.99, 39.34], [-7.5, 7.54, 38.82], [-6.1, 6.12, 37.17], [-8.64, 6.4, 33.99], [-7.3, 4.91, 32.33], [-7.51, 7.52, 31.81], [-6.09, 6.12, 30.23], [-1.29, 8.1, 40.99], [0.14, 6.69, 39.34], [-4.67, 4.71, 38.82], [-3.27, 3.29, 37.17], [-1.28, 8.1, 33.95], [0.11, 6.67, 32.3], [-4.68, 4.7, 31.84], [-3.28, 3.31, 30.16], [1.54, 5.27, 40.99], [2.97, 3.86, 39.34], [-1.84, 1.88, 38.82], [-0.44, 0.46, 37.17], [1.54, 5.28, 33.95], [3.05, 3.95, 32.35], [-1.85, 1.89, 31.76], [-0.41, 0.43, 30.12], [-9.21, 11.5, 40.99], [-7.79, 10.09, 39.34], [-8.07, 12.64, 38.82], [-6.66, 11.22, 37.17], [-9.21, 11.5, 33.99], [-7.9, 9.98, 32.37], [-8.06, 12.64, 31.84], [-6.67, 11.21, 30.28], [-6.38, 8.67, 40.99], [-4.96, 7.25, 39.34], [-5.24, 9.81, 38.82], [-3.83, 8.39, 37.17], [-6.38, 8.66, 33.98], [-4.9, 7.32, 32.33], [-5.25, 9.81, 31.85], [-3.87, 8.41, 30.12], [-3.55, 5.84, 40.99], [-2.13, 4.42, 39.34], [-2.41, 6.98, 38.82], [-1.0, 5.55, 37.17], [-3.55, 5.83, 33.95], [-2.11, 4.45, 32.3], [-2.41, 6.97, 31.75], [-0.98, 5.54, 30.12]], "largest_force_eV_per_A": 0.026}, "notes_on_the_results": {"known_limit": "Against measurements of liquid metals on crystals with a gap, this method's works of separation did worse than predicting no change. They are those of ideal, clean faces, and can be many times the measured ones, above all on diamond, SiC and nitrides. "}, "run_times": ["structure search with the learned potential PET-MAD and D3 (189 atoms): 780 s on 16 vCPUs (AMD EPYC).", "r²SCAN+rVV10 potentials and edges of a bulk crystal in our DFT code (5 atoms): 4 s on 16 vCPUs (AMD EPYC).", "HSE06 band edges of a bulk crystal in our DFT code (5 atoms): 5 s on 16 vCPUs (AMD EPYC).", "r²SCAN+rVV10 relaxation of a slab in our DFT code, 5 runs (64 to 189 atoms): 115 to 1,521 s each on 16 vCPUs (AMD EPYC, Intel Xeon).", "r²SCAN+rVV10 single point of a slab in our DFT code, 2 runs (189 atoms): 330 to 486 s each on 60 vCPUs (Intel Xeon).", "r²SCAN+rVV10 single point of a slab in our DFT code, 3 runs (64 to 125 atoms): 107 to 163 s each on 16 vCPUs (AMD EPYC, Intel Xeon)."]}